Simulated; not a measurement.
{"material": "Pnma Sr₂Sn(100) on P2/c InTaO₄(010)", "family": "junctions of semiconductors and insulators", "design": {"substrate": "InTaO4", "film": "Sr2Sn", "fit": 1}, "method": "One abrupt interface between two stoichiometric slabs in vacuum, at 0 K, with the film strained to the substrate. The bulk runs that line the slabs up are on that build too, but HSE06's edges are from an earlier one, and keep the places that they have there against the middle of r²SCAN+rVV10's gap. Indices are on the axes of each space group's standard setting. Each crystal was relaxed beforehand in r²SCAN+rVV10 in VASP. The learned potential PET-MAD ranked its faces and endings, and with D3 chose the arrangement, and but for magnetic metals and some other magnets set the film's thinning and inner displacements and each slab's far face, which DFT holds as they are. On earlier builds of our DFT code (PAW, 480 eV, dipole correction), r²SCAN+rVV10 first relaxed up to 6 Å on each side of the interface, and the same atoms of each slab alone, for up to three pairs of endings. The values are those of the pair with the highest work of separation less the cost of its two cuts, which is the potential's less what the bare slabs gain in DFT. Band edges are those of the unstrained bulk crystals in HSE06, plus any spin–orbit shift, lined up by the atoms' potentials in each slab's middle, and followed to the interface along any field there. The spin–orbit shifts of InTaO₄ and Sr₂Sn are from r²SCAN in VASP.", "check_against_measurements": {"summary": "The valence offsets were compared with published measurements on 103 pairs, whatever face was measured, and the conduction offsets on 40, many of them derived from measured gaps. They were 0.91 and 0.93 eV off (root mean square). Half of the valence offsets were within 0.38 eV, but 19 missed by over 1 eV, and the worst by 3.9 eV. Sorted afterwards, those with a face that is said to be made neutral by a partly filled plane, or with a warning of a field, did no better than predicting no change, and those with a gap of over 6 eV were about 1.2 eV off. The work and the dipole are unchecked. About a fifth of the library was added after this comparison: most of its magnets, ordered alloys and semimetals, every crystal of over 24 atoms, and those with Pr, Nd or a noble gas.", "properties": {"valence offset": {"bar": "missed, with a mean error in a change of 0.92 eV, against a bar of 0.35 and 1.76 for predicting no change", "least_change_taken_as_resolved": "0.95 eV"}, "conduction offset": {"bar": "missed, with a mean error in a change of 0.70 eV, against a bar of 0.35 and 1.42 for predicting no change", "least_change_taken_as_resolved": "0.95 eV"}}}, "warnings": ["Nothing tests how far the two crystals would react in time, or whether this interface could be grown. Other faces, endings or oxygen contents can give very different values."], "caution": "Some of these results are doubtful; see the notes after them.", "substrate": {"formula": "InTaO4", "space_group": "P2/c", "lattice_lengths_A": [4.837, 5.782, 5.162], "face": "(010)", "cells_in_the_ending": 1, "outer_planes_before_relaxing": "O₂, In at 0.3 Å, Ta at 1.2 Å, O₂ at 1.6 Å", "on_the_relaxed_bare_face": "each element's outermost atom lies at a depth of 0.0 Å for O, 0.5 Å for In and 1.1 Å for Ta", "hse06_gap_eV": 5.32, "r2scan_rvv10_gap_without_spin_orbit_coupling_eV": 4.32, "spin_orbit_coupling_included": true, "bare_ionisation_energy_eV": 7.99, "bare_electron_affinity_eV": 2.68}, "film": {"formula": "Sr2Sn", "space_group": "Pnma", "lattice_lengths_A": [8.388, 5.35, 10.078], "face": "(100)", "cells_in_the_ending": 1, "outer_planes_before_relaxing": "Sr, Sr at 1.1 Å, Sn₂ at 1.9 Å, Sr at 2.7 Å", "on_the_relaxed_bare_face": "each element's outermost atom lies at a depth of 0.0 Å for Sr and 1.2 Å for Sn", "note": "The lattice lengths are the unstrained crystal's, and the bare levels the strained film's.", "hse06_gap_eV": 0.53, "r2scan_rvv10_gap_without_spin_orbit_coupling_eV": 0.47, "spin_orbit_coupling_included": true, "bare_ionisation_energy_eV": 2.0, "bare_electron_affinity_eV": 1.47}, "fit": "1 cell of Sr₂Sn(100) on 2 of InTaO₄(010), with [010] along [001], in 49.9 Å² and 132 atoms; the film is strained by −2.6% and −4.9% in the plane and +3.8% along its normal", "values": {"valence_offset_eV": 4.3, "conduction_offset_eV": -0.48, "work_of_separation_J_per_m2": 1.51, "shortest_distance_across_A": 2.39, "interface_dipole_eV": -1.69, "alignment": "straddling (type I), with the lower conduction edge in Sr₂Sn and the higher valence edge in Sr₂Sn"}, "standard_errors": {}, "definitions": {"valence_offset_eV": "The film's valence edge less the substrate's.", "conduction_offset_eV": "The film's conduction edge less the substrate's.", "work_of_separation_J_per_m2": "The energy to part the interface into two relaxed slabs, with the film still strained.", "shortest_distance_across_A": "The shortest distance between an atom of the substrate and one of the film.", "interface_dipole_eV": "How far joining raises the film's levels against the substrate's, from where a common vacuum level puts them."}, "search": ["the learned potential PET-MAD, with D3's dispersion, relaxed 32 placings, and has a work of separation of 1.61 J/m² for this one", "InTaO₄ ends, before relaxing and in one cell of its face, in O₂, In at 0.3 Å, Ta at 1.2 Å, O₂ at 1.6 Å", "Sr₂Sn ends, before relaxing and in one cell of its face, in Sr, Sr at 1.1 Å, Sn₂ at 1.9 Å, Sr at 2.7 Å"], "other_endings": [], "bonding": "shortest distance across 2.39 Å (Sr–O, the film's atom first); contacts within 1.17 times their covalent radii and 0.7 Å of both atoms' shortest: Sr–O 8.0 per nm² at 2.39–2.60 Å, Sn–In 2.0 per nm² at 3.07 Å", "structure": {"cell_A": [[0.12, 5.161, 0.0], [-9.675, 0.0, 0.0], [0.0, 0.0, 64.0]], "symbols": "O O In Ta O O O O Ta In O O O O In Ta O O O O Ta In O O O O In Ta O O O O Ta In O O O O In Ta O O O O Ta In O O O O In Ta O O O O Ta In O O O O In Ta O O O O Ta In O O O O In Ta O O O O Ta In O O O O In Ta O O O O Ta In O O Sr Sr Sn Sn Sr Sr Sr Sr Sn Sn Sr Sr Sr Sr Sn Sn Sr Sr Sr Sr Sn Sn Sr Sr Sr Sr Sn Sn Sr Sr Sr Sr Sn Sn Sr Sr", "substrate_atoms": 96, "positions_from_the_learned_potential_A": [[-3.53, 2.28, 7.55], [-1.25, 0.31, 7.55], [-4.75, 3.88, 8.08], [-2.39, 1.29, 8.66], [-3.36, 4.89, 9.18], [-1.3, 2.85, 9.18], [-1.37, 0.31, 10.33], [-3.41, 2.28, 10.33], [-2.33, 3.87, 10.78], [-4.81, 1.29, 11.58], [-1.09, 3.09, 11.96], [-3.57, 4.65, 11.96], [-3.63, 2.07, 13.31], [-1.15, 0.51, 13.31], [-4.75, 3.87, 13.65], [-2.39, 1.29, 14.51], [-3.35, 4.84, 14.93], [-1.31, 2.91, 14.93], [-1.37, 0.33, 16.11], [-3.41, 2.25, 16.11], [-2.33, 3.87, 16.52], [-4.81, 1.29, 17.38], [-1.09, 3.09, 17.72], [-3.57, 4.65, 17.72], [-3.63, 2.07, 19.09], [-1.15, 0.51, 19.09], [-4.75, 3.87, 19.43], [-2.39, 1.29, 20.29], [-3.35, 4.84, 20.71], [-1.31, 2.91, 20.71], [-1.37, 0.33, 21.89], [-3.41, 2.25, 21.89], [-2.33, 3.87, 22.3], [-4.81, 1.29, 23.16], [-1.09, 3.09, 23.5], [-3.57, 4.65, 23.5], [-3.6, 2.11, 24.87], [-1.14, 0.55, 24.9], [-4.75, 3.87, 25.2], [-2.34, 1.39, 26.06], [-3.4, 5.0, 26.5], [-1.32, 3.05, 26.45], [-1.31, 0.48, 27.71], [-3.41, 2.43, 27.62], [-2.29, 4.04, 28.0], [-4.81, 1.29, 28.56], [-1.25, 3.18, 29.28], [-3.42, 4.94, 29.32], [-8.37, 2.28, 7.55], [-6.09, 0.31, 7.55], [0.09, 3.88, 8.08], [-7.23, 1.29, 8.66], [-8.2, 4.89, 9.18], [-6.13, 2.85, 9.18], [-6.21, 0.31, 10.33], [-8.25, 2.28, 10.33], [-7.17, 3.87, 10.78], [0.03, 1.29, 11.58], [-5.93, 3.09, 11.96], [-8.4, 4.65, 11.96], [-8.46, 2.07, 13.31], [-5.99, 0.51, 13.31], [0.09, 3.87, 13.65], [-7.23, 1.29, 14.51], [-8.18, 4.84, 14.93], [-6.15, 2.91, 14.93], [-6.21, 0.33, 16.11], [-8.24, 2.25, 16.11], [-7.17, 3.87, 16.52], [0.03, 1.29, 17.38], [-5.93, 3.09, 17.72], [-8.4, 4.65, 17.72], [-8.46, 2.07, 19.09], [-5.99, 0.51, 19.09], [0.09, 3.87, 19.43], [-7.23, 1.29, 20.29], [-8.18, 4.84, 20.71], [-6.15, 2.91, 20.71], [-6.21, 0.33, 21.89], [-8.24, 2.25, 21.89], [-7.17, 3.87, 22.3], [0.03, 1.29, 23.16], [-5.93, 3.09, 23.5], [-8.4, 4.65, 23.5], [-8.48, 2.03, 24.91], [-6.02, 0.47, 24.88], [-9.58, 3.87, 25.13], [-7.28, 1.18, 26.07], [-8.17, 4.69, 26.47], [-6.1, 2.74, 26.52], [-6.21, 0.15, 27.64], [-8.3, 2.1, 27.73], [-7.2, 3.7, 28.04], [-9.64, 1.29, 29.3], [-6.07, 2.81, 29.35], [-8.24, 4.55, 29.33], [-5.31, 1.29, 56.45], [-9.34, 1.35, 56.12], [-7.23, 3.9, 55.2], [-2.45, 1.25, 54.59], [-4.14, 3.87, 53.88], [-0.37, 3.89, 52.96], [-6.74, 1.3, 52.45], [-2.89, 1.3, 51.3], [-4.59, 3.91, 50.5], [-9.49, 1.33, 50.37], [-7.67, 3.88, 49.56], [-1.81, 3.86, 48.46], [-5.33, 1.32, 48.05], [-9.15, 1.29, 46.95], [-7.33, 3.84, 46.14], [-2.55, 1.27, 46.02], [-4.25, 3.87, 45.21], [-0.44, 3.9, 44.11], [-6.71, 1.28, 43.7], [-2.89, 1.3, 42.59], [-4.59, 3.91, 41.79], [-9.49, 1.33, 41.66], [-7.67, 3.88, 40.86], [-1.81, 3.86, 39.75], [-5.33, 1.32, 39.35], [-9.15, 1.29, 38.24], [-7.33, 3.84, 37.44], [-2.55, 1.27, 37.31], [-4.25, 3.89, 36.6], [-0.32, 3.89, 35.12], [-6.82, 1.29, 34.77], [-3.07, 1.32, 33.97], [-4.84, 3.92, 33.46], [-0.01, 1.3, 32.47], [-7.37, 3.71, 31.4], [-2.17, 4.01, 31.3]], "relaxed_positions_A": [[-3.53, 2.28, 7.55], [-1.25, 0.31, 7.55], [-4.75, 3.88, 8.08], [-2.39, 1.29, 8.66], [-3.36, 4.89, 9.18], [-1.3, 2.85, 9.18], [-1.37, 0.31, 10.33], [-3.41, 2.28, 10.33], [-2.33, 3.87, 10.78], [-4.81, 1.29, 11.58], [-1.09, 3.09, 11.96], [-3.57, 4.65, 11.96], [-3.63, 2.07, 13.31], [-1.15, 0.51, 13.31], [-4.75, 3.87, 13.65], [-2.39, 1.29, 14.51], [-3.35, 4.84, 14.93], [-1.31, 2.91, 14.93], [-1.37, 0.33, 16.11], [-3.41, 2.25, 16.11], [-2.33, 3.87, 16.52], [-4.81, 1.29, 17.38], [-1.09, 3.09, 17.72], [-3.57, 4.65, 17.72], [-3.63, 2.07, 19.09], [-1.15, 0.51, 19.09], [-4.75, 3.87, 19.43], [-2.39, 1.29, 20.29], [-3.35, 4.84, 20.71], [-1.31, 2.91, 20.71], [-1.37, 0.33, 21.89], [-3.41, 2.25, 21.89], [-2.33, 3.87, 22.3], [-4.81, 1.29, 23.16], [-1.09, 3.09, 23.5], [-3.57, 4.65, 23.5], [-3.61, 2.1, 24.86], [-1.15, 0.54, 24.88], [-4.75, 3.87, 25.23], [-2.35, 1.36, 26.07], [-3.38, 4.95, 26.47], [-1.33, 3.01, 26.44], [-1.32, 0.45, 27.7], [-3.43, 2.37, 27.64], [-2.3, 3.99, 28.01], [-4.8, 1.29, 28.75], [-1.23, 3.17, 29.27], [-3.42, 4.88, 29.31], [-8.37, 2.28, 7.55], [-6.09, 0.31, 7.55], [0.09, 3.88, 8.08], [-7.23, 1.29, 8.66], [-8.2, 4.89, 9.18], [-6.13, 2.85, 9.18], [-6.21, 0.31, 10.33], [-8.25, 2.28, 10.33], [-7.17, 3.87, 10.78], [0.03, 1.29, 11.58], [-5.93, 3.09, 11.96], [-8.4, 4.65, 11.96], [-8.46, 2.07, 13.31], [-5.99, 0.51, 13.31], [0.09, 3.87, 13.65], [-7.23, 1.29, 14.51], [-8.18, 4.84, 14.93], [-6.15, 2.91, 14.93], [-6.21, 0.33, 16.11], [-8.24, 2.25, 16.11], [-7.17, 3.87, 16.52], [0.03, 1.29, 17.38], [-5.93, 3.09, 17.72], [-8.4, 4.65, 17.72], [-8.46, 2.07, 19.09], [-5.99, 0.51, 19.09], [0.09, 3.87, 19.43], [-7.23, 1.29, 20.29], [-8.18, 4.84, 20.71], [-6.15, 2.91, 20.71], [-6.21, 0.33, 21.89], [-8.24, 2.25, 21.89], [-7.17, 3.87, 22.3], [0.03, 1.29, 23.16], [-5.93, 3.09, 23.5], [-8.4, 4.65, 23.5], [-8.46, 2.04, 24.89], [-6.01, 0.48, 24.87], [-9.58, 3.87, 25.17], [-7.26, 1.21, 26.09], [-8.16, 4.72, 26.47], [-6.11, 2.78, 26.5], [-6.18, 0.2, 27.65], [-8.29, 2.13, 27.72], [-7.18, 3.74, 28.06], [-9.64, 1.29, 29.31], [-6.07, 2.85, 29.35], [-8.25, 4.56, 29.32], [-5.36, 1.34, 56.35], [-9.39, 1.39, 56.01], [-7.28, 3.94, 55.1], [-2.5, 1.29, 54.49], [-4.19, 3.91, 53.78], [-0.41, 3.93, 52.86], [-6.78, 1.34, 52.34], [-2.94, 1.35, 51.2], [-4.64, 3.95, 50.4], [-9.54, 1.37, 50.27], [-7.72, 3.92, 49.46], [-1.86, 3.9, 48.36], [-5.38, 1.36, 47.95], [-9.2, 1.33, 46.85], [-7.37, 3.89, 46.04], [-2.6, 1.31, 45.91], [-4.3, 3.92, 45.1], [-0.49, 3.94, 44.0], [-6.76, 1.32, 43.59], [-2.94, 1.35, 42.49], [-4.64, 3.95, 41.69], [-9.54, 1.37, 41.56], [-7.72, 3.92, 40.75], [-1.86, 3.9, 39.65], [-5.38, 1.36, 39.24], [-9.2, 1.33, 38.14], [-7.37, 3.89, 37.33], [-2.6, 1.31, 37.21], [-4.34, 3.93, 36.48], [-0.47, 3.93, 35.23], [-6.86, 1.32, 34.68], [-3.1, 1.37, 33.87], [-4.82, 3.98, 33.31], [-0.02, 1.3, 32.38], [-7.4, 3.71, 31.42], [-2.13, 4.03, 31.31]], "largest_force_eV_per_A": 0.052}, "notes_on_the_results": {"warnings": [""]}, "run_times": ["structure search with the learned potential PET-MAD and D3 (132 atoms): 329 s on 16 vCPUs (AMD EPYC).", "r²SCAN+rVV10 potentials and edges of a bulk crystal in our DFT code, 2 runs (12 atoms): 5 s each on 16 vCPUs (AMD EPYC).", "HSE06 band edges of a bulk crystal in our DFT code, 2 runs (12 atoms): 8 to 15 s each on 16 vCPUs (AMD EPYC, Intel Xeon).", "r²SCAN+rVV10 relaxation of a slab in our DFT code, 2 runs (96 to 132 atoms): 84 to 848 s each on 16 vCPUs (Intel Xeon).", "r²SCAN+rVV10 single point of a slab in our DFT code, 2 runs (96 to 132 atoms): 46 to 159 s each on 16 vCPUs (Intel Xeon).", "r²SCAN+rVV10 relaxation of a slab in our DFT code (36 atoms): 144 s on 16 vCPUs (Intel Xeon).", "r²SCAN+rVV10 single point of a slab in our DFT code (36 atoms): 76 s on 16 vCPUs (Intel Xeon).", "r²SCAN+rVV10 single point of a slab in our DFT code (132 atoms): 297 s on 16 vCPUs (Intel Xeon).", "r²SCAN+rVV10 single point of a slab in our DFT code, 3 runs (36 to 96 atoms): 37 to 90 s each on 8 vCPUs (AMD EPYC, Intel Xeon).", "potentials and band edges of a bulk crystal in our DFT code, in r²SCAN+rVV10, 2 runs (12 atoms): 5 to 10 s each on 16 vCPUs (AMD EPYC).", "r²SCAN+rVV10 relaxation of a slab in our DFT code (36 atoms): 70 s on 8 vCPUs (AMD EPYC).", "HSE06 band edges of InTaO₄, at listed points and over the zone, in our DFT code (12 atoms): 13 s on 16 vCPUs (AMD EPYC).", "HSE06 band edges of Sr₂Sn, at listed points and over the zone, in our DFT code (12 atoms): 20 s on 16 vCPUs (AMD EPYC)."]}